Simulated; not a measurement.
{"material": "amorphous Si₄₂Y₃₁La₂₇ oxide", "family": "silicate, aluminate and oxynitride glasses", "design": {"Al": 0, "Mg": 0, "Sr": 0, "La": 27, "Y": 31, "Sc": 0, "Ta": 0, "Ti": 0, "nitrogen": 0}, "nominal_atomic_percent": {"Si": 15.5, "Y": 11.44, "La": 9.96, "O": 63.1}, "method": "One small cell of this glass, which a learned potential quenched from the melt. r²SCAN in the DFT code relaxed the atoms without spin, in a cell whose volume the potential had set, and HSE06 was run on the result. A gap lies between a cell's highest filled and lowest empty levels at Γ, so tail and defect states count. The formation energy is from the elements' crystals and O₂ and N₂ molecules, with no correction. The quench is many orders of magnitude faster than any real melt's, and the glass has no hydrogen or pores, so a deposited film may be denser or lighter. This composition may crystallise or unmix when it is really melted.", "check_against_measurements": "None of these values has been checked against measurements.", "atoms_in_the_cell": {"La": 8, "O": 51, "Si": 12, "Y": 10}, "shows_crystalline_order": false, "formation_energy_ev_per_atom": -3.47, "r2scan_gap_ev": 4.738, "hse06_gap_ev": 5.878, "relaxation": {"converged": true, "steps": 6, "energy_change_ev": -0.09, "largest_force_left_ev_per_angstrom": 0.026}, "structure_from_the_learned_potential": {"cubic_cell_side_angstrom": 10.503, "positions_angstrom": {"La": [[1.447, 10.263, 0.674], [5.722, 1.394, 1.655], [4.76, 8.567, 0.16], [10.392, 8.517, 4.268], [5.959, 0.421, 5.612], [2.092, 1.815, 4.927], [10.154, 0.53, 7.84], [3.796, 2.453, 8.743]], "O": [[2.416, 8.204, 0.41], [7.477, 4.79, 6.267], [1.71, 7.633, 5.817], [8.397, 7.087, 5.188], [10.0, 8.636, 6.889], [3.602, 10.458, 9.194], [5.835, 1.65, 7.705], [7.904, 10.402, 4.209], [5.363, 6.764, 2.019], [9.9, 7.052, 0.066], [10.181, 4.221, 9.944], [3.938, 9.76, 6.589], [1.945, 10.051, 3.407], [6.414, 9.559, 1.785], [7.63, 10.316, 7.573], [8.915, 2.331, 3.523], [1.394, 1.94, 9.944], [4.164, 0.905, 3.931], [6.218, 8.643, 5.58], [0.968, 6.53, 8.07], [3.424, 3.19, 6.318], [10.329, 0.679, 5.029], [8.492, 6.333, 8.33], [1.687, 4.166, 4.314], [0.393, 3.1, 7.728], [7.728, 5.644, 0.295], [9.84, 0.028, 2.456], [5.521, 4.613, 8.31], [4.144, 6.213, 9.854], [2.184, 4.311, 9.07], [8.329, 4.812, 3.799], [8.341, 2.121, 8.433], [8.674, 7.81, 2.449], [2.955, 6.321, 3.392], [4.534, 4.375, 2.483], [5.258, 6.037, 4.546], [2.039, 0.89, 7.187], [1.771, 9.001, 8.098], [3.793, 10.377, 1.581], [6.876, 0.573, 10.09], [7.538, 8.164, 9.809], [6.481, 2.811, 4.512], [5.486, 7.423, 7.942], [9.964, 5.012, 6.075], [7.121, 3.417, 1.955], [3.711, 5.886, 7.014], [0.299, 6.356, 3.629], [4.352, 8.775, 3.729], [1.206, 5.152, 1.677], [10.004, 10.177, 9.946], [4.949, 2.789, 0.123]], "Si": [[3.552, 10.048, 3.181], [0.916, 7.894, 7.223], [1.583, 5.407, 3.255], [4.503, 5.848, 3.09], [0.872, 3.335, 9.318], [7.624, 3.325, 3.479], [7.113, 1.053, 8.558], [9.235, 0.763, 3.801], [8.616, 5.488, 5.322], [8.43, 6.801, 9.869], [4.722, 6.04, 8.326], [2.91, 10.135, 7.763]], "Y": [[8.89, 4.198, 7.989], [1.626, 6.287, 10.227], [5.366, 4.245, 5.969], [9.433, 5.773, 1.873], [5.695, 4.754, 0.619], [1.665, 4.852, 6.652], [6.721, 8.109, 3.483], [4.11, 7.741, 5.722], [8.422, 9.525, 0.824], [7.582, 8.086, 7.228]]}}, "structure_relaxed_by_dft": {"cubic_cell_side_angstrom": 10.503, "positions_angstrom": {"La": [[1.467, 10.312, 0.67], [5.727, 1.387, 1.656], [4.749, 8.554, 0.196], [10.409, 8.522, 4.255], [5.958, 0.418, 5.624], [2.074, 1.813, 4.942], [10.16, 0.53, 7.854], [3.787, 2.443, 8.734]], "O": [[2.41, 8.202, 0.43], [7.457, 4.823, 6.268], [1.729, 7.632, 5.823], [8.4, 7.091, 5.173], [10.018, 8.638, 6.871], [3.566, 10.459, 9.237], [5.837, 1.645, 7.702], [7.902, 10.388, 4.219], [5.361, 6.783, 2.014], [9.888, 7.052, 0.072], [10.199, 4.25, 9.915], [3.971, 9.737, 6.662], [1.941, 10.043, 3.446], [6.439, 9.551, 1.779], [7.63, 10.299, 7.585], [8.89, 2.313, 3.512], [1.377, 1.946, 9.893], [4.125, 0.932, 3.96], [6.245, 8.644, 5.602], [0.949, 6.524, 8.057], [3.422, 3.18, 6.323], [10.322, 0.68, 5.017], [8.51, 6.321, 8.336], [1.702, 4.197, 4.305], [0.396, 3.119, 7.696], [7.717, 5.663, 0.307], [9.823, 0.023, 2.449], [5.492, 4.58, 8.326], [4.136, 6.224, 9.845], [2.203, 4.309, 9.047], [8.314, 4.821, 3.798], [8.343, 2.11, 8.413], [8.698, 7.822, 2.451], [2.948, 6.356, 3.361], [4.496, 4.397, 2.463], [5.237, 6.034, 4.538], [2.055, 0.872, 7.194], [1.779, 8.979, 8.12], [3.795, 10.377, 1.618], [6.875, 0.575, 10.086], [7.532, 8.151, 9.804], [6.474, 2.828, 4.51], [5.507, 7.353, 7.89], [9.95, 5.009, 6.053], [7.112, 3.424, 1.955], [3.689, 5.862, 7.022], [0.302, 6.358, 3.609], [4.384, 8.816, 3.771], [1.217, 5.149, 1.667], [10.054, 10.143, 9.925], [4.927, 2.784, 0.14]], "Si": [[3.544, 10.065, 3.218], [0.928, 7.896, 7.218], [1.593, 5.423, 3.236], [4.491, 5.865, 3.076], [0.878, 3.355, 9.291], [7.62, 3.332, 3.478], [7.113, 1.046, 8.555], [9.225, 0.748, 3.797], [8.6, 5.495, 5.319], [8.422, 6.791, 9.866], [4.709, 6.008, 8.325], [2.905, 10.121, 7.796]], "Y": [[8.887, 4.198, 7.974], [1.617, 6.298, 10.211], [5.354, 4.239, 5.966], [9.438, 5.773, 1.865], [5.689, 4.746, 0.627], [1.659, 4.862, 6.641], [6.739, 8.13, 3.475], [4.156, 7.744, 5.769], [8.449, 9.5, 0.806], [7.61, 8.075, 7.232]]}}, "run_times": ["a learned potential's quench at 7 K/ps in LAMMPS, 4 melts to a run, 4 runs (401 atoms): 2,683 to 4,030 s each on 4 vCPUs (AMD EPYC, Intel Xeon).", "a learned potential's quench of 6 small cells in LAMMPS (81 atoms): 224 s on 4 vCPUs (AMD EPYC).", "r²SCAN relaxation, 6 runs (79 to 81 atoms): 21 to 36 s each on 16 vCPUs (AMD EPYC).", "r²SCAN single point, 6 runs (79 to 81 atoms): 5 to 12 s each on 16 vCPUs (AMD EPYC, Intel Xeon).", "HSE06 single point, 6 runs (79 to 81 atoms): 11 to 24 s each on 16 vCPUs (AMD EPYC, Intel Xeon)."]}